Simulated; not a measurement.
{"formula": "W3PdB3", "space_group": "Cmcm", "property": "plasma frequency and Fermi velocity", "method": {"name": "r²SCAN", "program": "The DFT code and BoltzTraP2 26.3.1", "known_error": "In our tests on 28 metals, its plasma frequencies missed the measured ones by 13% in the median and were mostly too high, most of all in the magnets Fe and FeSn, at 1.7 and 2.6 times the measured."}, "notes": ["BoltzTraP2 interpolated the bands from 574 irreducible k-points. The sums over the Fermi surface are at 300 K, without spin–orbit coupling. The plasma frequency is Drude's, unscreened. All electrons are taken to have one mean free path λ, which isn't calculated. Correlations that make electrons heavier are left out."], "structure": {"cell": {"a": 3.212, "b": 8.641, "c": 11.143}, "sites": [["W", "4c", 0, 0.0022, 0.25], ["W", "8f", 0, 0.2851, 0.1157], ["Pd", "4a", 0, 0, 0], ["B", "4c", 0, 0.7104, 0.25], ["B", "8f", 0, 0.4031, 0.6134]], "relaxed_in": "r²SCAN", "starting_structure": "a guess, made by putting other elements into another crystal's structure, and relaxing or resizing it with learned potentials"}, "values": {"plasma_frequency_eV": 4.2, "rms_fermi_velocity_1e5_m_per_s": 5.15, "resistivity_times_mean_free_path_1e-16_ohm_m2": 15.4, "lowest_plasma_frequency_eV": 4.12, "highest_plasma_frequency_eV": 4.26, "resistivity_times_mean_free_path_along_best_axis_1e-16_ohm_m2": 14.2, "resistivity_times_mean_free_path_along_worst_axis_1e-16_ohm_m2": 16.7}, "ground_state": {"method": "r²SCAN", "program": "dft", "energy_above_hull_meV_per_atom": 95, "magnetic_order": "none"}, "notes_on_the_results": {"notes": ["The plasma frequency is 4.26 eV along a, 4.24 along c and 4.12 along b, with a root mean square of 4.20. On their own k-mesh, these sums have 0.28 states per eV and atom at the Fermi level.", "The resistivity times λ is 14.2 × 10⁻¹⁶ Ω m² along a, 15.4 along b and 16.7 along c, with a harmonic mean of 15.4."]}, "run_times": {"this_property": ["r²SCAN single point with band energies, 5 runs (14 atoms, 288 k-points): from 6 s (bands at 96 k-points) to 38 s (bands at 238 k-points) on 16 vCPUs, summing to 83 s.", "BoltzTraP2, band interpolation and Boltzmann transport, 3 runs (14 atoms): from 4 s (7 bands, 96 irreducible k-points) to 7 s (10 bands, 574 irreducible k-points) on 4 vCPUs (Intel Xeon), summing to 18 s.", "Together these used 23 vCPU-minutes."]}}